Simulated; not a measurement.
{"formula": "Ba5Ga4Te4S7", "space_group": "Imm2", "property": "infrared spectrum", "method": {"name": "r²SCAN+rVV10, from the harmonic vibrations at Γ and the Born charges, with the response to a field in r²SCAN", "program": "dft", "known_error": "In our tests of r²SCAN on 200 measured infrared and Raman lines of 41 crystals, half of the frequencies were within 1.6% and nine in ten within 7%, soft ones worst, but no intensity was compared with a measurement."}, "notes": ["By symmetry, the optical modes are 9A2, seen in Raman spectra alone; and 19A1 + 10B1 + 19B2, seen in both Raman and infrared spectra.", "Only a few kinds of bond are examined in naming a mode's motion, so it may also stretch others.", "The lines are at their harmonic, transverse frequencies. Stability away from Γ wasn't calculated. Intensities are areas, averaged over directions and for a mole of the formula as it's written. A relative one has the largest as 100, and is null where symmetry forbids the line. Brackets give the direction of the field that is absorbed. Only the main shares of the kinetic energy are given.", "The values leave out spin–orbit coupling.", "The remaining notes are on the crystal's structure and ground state.", "The gap in r²SCAN+rVV10 is typically 20 to 30% too narrow, by our tests."], "values": {"infrared_active_lines": 48, "strongest_line_cm-1": 196, "its_intensity_km_per_mol": 762, "total_intensity_km_per_mol": 5649, "highest_polar_longitudinal_frequency_cm-1": 393, "lines": [{"frequency_cm-1": 20, "symmetry": "B2 (∥ b)", "relative_intensity": 0, "raman_active": true, "kinetic_energy": "Ba 53%, Te 25%"}, {"frequency_cm-1": 29, "symmetry": "A1 (∥ c)", "relative_intensity": 3, "raman_active": true, "kinetic_energy": "Te 72%"}, {"frequency_cm-1": 39, "symmetry": "A2", "relative_intensity": null, "raman_active": true, "kinetic_energy": "Ba 47%, Te 25%, Ga 16%"}, {"frequency_cm-1": 40, "symmetry": "B1 (∥ a)", "relative_intensity": 0, "raman_active": true, "kinetic_energy": "Te 39%, Ba 29%, Ga 22%"}, {"frequency_cm-1": 43, "symmetry": "A1 (∥ c)", "relative_intensity": 3, "raman_active": true, "kinetic_energy": "Ba 58%"}, {"frequency_cm-1": 45, "symmetry": "B2 (∥ b)", "relative_intensity": 1, "raman_active": true, "kinetic_energy": "Te 48%, Ba 23%, Ga 21%"}, {"frequency_cm-1": 50, "symmetry": "B2 (∥ b)", "relative_intensity": 0, "raman_active": true, "kinetic_energy": "Te 79%"}, {"frequency_cm-1": 57, "symmetry": "A2", "relative_intensity": null, "raman_active": true, "kinetic_energy": "Te 48%, Ga 30%, Ba 17%"}, {"frequency_cm-1": 58, "symmetry": "B2 (∥ b)", "relative_intensity": 2, "raman_active": true, "kinetic_energy": "Te 43%, Ba 40%"}, {"frequency_cm-1": 58, "symmetry": "A1 (∥ c)", "relative_intensity": 0, "raman_active": true, "kinetic_energy": "Ba 42%, Te 29%"}, {"frequency_cm-1": 60, "symmetry": "B1 (∥ a)", "relative_intensity": 0, "raman_active": true, "kinetic_energy": "Ba 52%, Te 22%"}, {"frequency_cm-1": 66, "symmetry": "A1 (∥ c)", "relative_intensity": 0, "raman_active": true, "kinetic_energy": "Ba 73%, Te 17%"}, {"frequency_cm-1": 70, "symmetry": "B2 (∥ b)", "relative_intensity": 7, "raman_active": true, "kinetic_energy": "Ba 53%, Te 28%"}, {"frequency_cm-1": 71, "symmetry": "A1 (∥ c)", "relative_intensity": 7, "raman_active": true, "kinetic_energy": "Te 55%, Ba 33%"}, {"frequency_cm-1": 73, "symmetry": "A2", "relative_intensity": null, "raman_active": true, "kinetic_energy": "Te 50%, Ba 25%, Ga 24%"}, {"frequency_cm-1": 74, "symmetry": "B1 (∥ a)", "relative_intensity": 4, "raman_active": true, "kinetic_energy": "Ba 62%, Te 25%"}, {"frequency_cm-1": 80, "symmetry": "A2", "relative_intensity": null, "raman_active": true, "kinetic_energy": "Ba 92%"}, {"frequency_cm-1": 83, "symmetry": "B1 (∥ a)", "relative_intensity": 0, "raman_active": true, "kinetic_energy": "Ba 77%"}, {"frequency_cm-1": 83, "symmetry": "A1 (∥ c)", "relative_intensity": 0, "raman_active": true, "kinetic_energy": "Te 53%, Ba 32%"}, {"frequency_cm-1": 85, "symmetry": "B2 (∥ b)", "relative_intensity": 0, "raman_active": true, "kinetic_energy": "Ba 52%, Ga 26%"}, {"frequency_cm-1": 88, "symmetry": "A1 (∥ c)", "relative_intensity": 9, "raman_active": true, "kinetic_energy": "Ba 45%, Te 29%, Ga 19%"}, {"frequency_cm-1": 91, "symmetry": "B2 (∥ b)", "relative_intensity": 11, "raman_active": true, "kinetic_energy": "Ba 58%, Te 21%, Ga 16%"}, {"frequency_cm-1": 96, "symmetry": "B2 (∥ b)", "relative_intensity": 2, "raman_active": true, "kinetic_energy": "Ba 51%, Te 22%, Ga 21%"}, {"frequency_cm-1": 97, "symmetry": "A1 (∥ c)", "relative_intensity": 0, "raman_active": true, "kinetic_energy": "Ba 61%, Te 22%"}, {"frequency_cm-1": 108, "symmetry": "B2 (∥ b)", "relative_intensity": 0, "raman_active": true, "kinetic_energy": "Ba 51%, Ga 28%, S 18%"}, {"frequency_cm-1": 113, "symmetry": "A1 (∥ c)", "relative_intensity": 2, "raman_active": true, "kinetic_energy": "Ba 47%, Ga 30%, S 19%"}, {"frequency_cm-1": 121, "symmetry": "B2 (∥ b)", "relative_intensity": 1, "raman_active": true, "kinetic_energy": "Ba 42%, Ga 30%"}, {"frequency_cm-1": 126, "symmetry": "B1 (∥ a)", "relative_intensity": 7, "raman_active": true, "kinetic_energy": "S 83%, Ba 16%"}, {"frequency_cm-1": 137, "symmetry": "A1 (∥ c)", "relative_intensity": 7, "raman_active": true, "kinetic_energy": "Ga 31%, Ba 30%, S 28%"}, {"frequency_cm-1": 161, "symmetry": "B1 (∥ a)", "relative_intensity": 35, "raman_active": true, "kinetic_energy": "Ga 65%, Te 32%", "motion": "stretches Ga–Te"}, {"frequency_cm-1": 163, "symmetry": "A2", "relative_intensity": null, "raman_active": true, "kinetic_energy": "Ga 41%, Te 31%, S 27%", "motion": "stretches Ga–Te"}, {"frequency_cm-1": 165, "symmetry": "A2", "relative_intensity": null, "raman_active": true, "kinetic_energy": "Ga 49%, Te 31%, S 17%", "motion": "stretches Ga–Te"}, {"frequency_cm-1": 166, "symmetry": "B1 (∥ a)", "relative_intensity": 13, "raman_active": true, "kinetic_energy": "Ga 44%, Te 32%, S 20%", "motion": "shifts Ga₂S₃ groups"}, {"frequency_cm-1": 171, "symmetry": "A2", "relative_intensity": null, "raman_active": true, "kinetic_energy": "S 63%, Ga 27%", "motion": "bends Ga₂S₃ groups"}, {"frequency_cm-1": 173, "symmetry": "B1 (∥ a)", "relative_intensity": 44, "raman_active": true, "kinetic_energy": "S 92%", "motion": "turns GaS₂ groups"}, {"frequency_cm-1": 174, "symmetry": "A2", "relative_intensity": null, "raman_active": true, "kinetic_energy": "S 88%", "motion": "turns GaS₂ groups"}, {"frequency_cm-1": 175, "symmetry": "B1 (∥ a)", "relative_intensity": 54, "raman_active": true, "kinetic_energy": "S 77%"}, {"frequency_cm-1": 180, "symmetry": "A1 (∥ c)", "relative_intensity": 2, "raman_active": true, "kinetic_energy": "Ga 36%, Te 35%, S 25%", "motion": "shifts GaS₂ groups"}, {"frequency_cm-1": 181, "symmetry": "B2 (∥ b)", "relative_intensity": 0, "raman_active": true, "kinetic_energy": "Ga 35%, Te 33%, S 28%"}, {"frequency_cm-1": 182, "symmetry": "B2 (∥ b)", "relative_intensity": 0, "raman_active": true, "kinetic_energy": "Ga 43%, Te 36%, S 19%", "motion": "stretches Ga–Te"}, {"frequency_cm-1": 183, "symmetry": "A1 (∥ c)", "relative_intensity": 48, "raman_active": true, "kinetic_energy": "S 87%", "motion": "turns GaS₂ groups"}, {"frequency_cm-1": 183, "symmetry": "B2 (∥ b)", "relative_intensity": 0, "raman_active": true, "kinetic_energy": "S 82%", "motion": "turns GaS₂ groups"}, {"frequency_cm-1": 191, "symmetry": "A1 (∥ c)", "relative_intensity": 2, "raman_active": true, "kinetic_energy": "Ga 47%, S 29%, Te 22%", "motion": "bends Ga₂S₃ groups"}, {"frequency_cm-1": 195, "symmetry": "B2 (∥ b)", "relative_intensity": 79, "raman_active": true, "kinetic_energy": "S 82%", "motion": "bends Ga₂S₃ groups"}, {"frequency_cm-1": 196, "symmetry": "B1 (∥ a)", "relative_intensity": 100, "raman_active": true, "kinetic_energy": "S 85%", "motion": "turns GaS₂ groups"}, {"frequency_cm-1": 197, "symmetry": "A2", "relative_intensity": null, "raman_active": true, "kinetic_energy": "S 84%", "motion": "turns GaS₂ groups"}, {"frequency_cm-1": 230, "symmetry": "A1 (∥ c)", "relative_intensity": 0, "raman_active": true, "kinetic_energy": "S 72%, Ga 21%", "motion": "bends Ga₂S₃ groups"}, {"frequency_cm-1": 260, "symmetry": "B2 (∥ b)", "relative_intensity": 47, "raman_active": true, "kinetic_energy": "S 81%", "motion": "bends GaS₂ groups"}, {"frequency_cm-1": 271, "symmetry": "A1 (∥ c)", "relative_intensity": 0, "raman_active": true, "kinetic_energy": "S 83%", "motion": "bends GaS₂ groups"}, {"frequency_cm-1": 285, "symmetry": "A1 (∥ c)", "relative_intensity": 7, "raman_active": true, "kinetic_energy": "S 73%, Ga 27%", "motion": "stretches Ga–S symmetrically"}, {"frequency_cm-1": 328, "symmetry": "B2 (∥ b)", "relative_intensity": 6, "raman_active": true, "kinetic_energy": "S 73%, Ga 27%", "motion": "stretches Ga–S"}, {"frequency_cm-1": 341, "symmetry": "A1 (∥ c)", "relative_intensity": 76, "raman_active": true, "kinetic_energy": "S 68%, Ga 32%", "motion": "stretches Ga–S"}, {"frequency_cm-1": 357, "symmetry": "B2 (∥ b)", "relative_intensity": 3, "raman_active": true, "kinetic_energy": "S 67%, Ga 33%", "motion": "stretches Ga–S antisymmetrically"}, {"frequency_cm-1": 357, "symmetry": "A1 (∥ c)", "relative_intensity": 73, "raman_active": true, "kinetic_energy": "S 66%, Ga 34%", "motion": "stretches Ga–S antisymmetrically"}, {"frequency_cm-1": 374, "symmetry": "B2 (∥ b)", "relative_intensity": 76, "raman_active": true, "kinetic_energy": "S 80%, Ga 19%", "motion": "stretches Ga–S"}, {"frequency_cm-1": 383, "symmetry": "A1 (∥ c)", "relative_intensity": 1, "raman_active": true, "kinetic_energy": "S 77%, Ga 22%", "motion": "stretches Ga–S symmetrically"}, {"frequency_cm-1": 389, "symmetry": "B2 (∥ b)", "relative_intensity": 6, "raman_active": true, "kinetic_energy": "S 79%, Ga 21%", "motion": "stretches Ga–S"}]}, "structure": {"cell": {"a": 4.27, "b": 39.078, "c": 7.059}, "sites": [["Ba", "2a", 0, 0, 0], ["Ba", "4d", 0, 0.1123, 0.1561], ["Ba", "4d", 0, 0.1909, 0.6499], ["Ga", "4d", 0, 0.3083, 0.6451], ["Ga", "4d", 0, 0.4483, 0.012], ["Te", "4d", 0, 0.0841, 0.6527], ["Te", "4d", 0, 0.2329, 0.1396], ["S", "2b", 0, 0.5, 0.1639], ["S", "4d", 0, 0.3432, 0.8953], ["S", "4d", 0, 0.3448, 0.4012], ["S", "4d", 0, 0.4485, 0.6913]], "relaxed_in": "r²SCAN+rVV10", "starting_structure": "a guess, made by putting other elements into another crystal's structure, and relaxing or resizing it with learned potentials"}, "ground_state": {"method": "r²SCAN+rVV10", "program": "dft", "energy_above_hull_meV_per_atom": 0, "magnetic_order": "none"}, "notes_on_the_results": {"notes": ["The Born charges, as means over directions and each element's atoms, are 2.72 for Ba, 2.53 for Ga, −2.00 for Te and −2.25 for S. A line's dipole needn't follow from the mean Born charges, since their principal values run from 2.01 to 3.15 for Ga, from −3.22 to −1.19 for Te and from −3.49 to −1.35 for S."]}, "run_times": {"this_property": ["r²SCAN+rVV10 finite-difference Γ-point phonons with their ground state (20 atoms, 64 k-points): 14 min on 16 vCPUs (Intel Xeon).", "r²SCAN DFPT permittivity and Born charges with their ground state (20 atoms, 64 k-points, 432-point k-mesh for the density and further k-points of its own for the field's response): 4.3 min on 16 vCPUs (Intel Xeon).", "Together these used 5.0 vCPU-hours."]}}